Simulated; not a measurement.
{"material": "F-43m TiCoSb(100) on P4/nmm SnO(001)", "family": "junctions of semiconductors and insulators", "design": {"substrate": "SnO", "film": "TiCoSb", "fit": 1}, "method": "One abrupt interface between two stoichiometric slabs in vacuum, at 0 K, with the film strained to the substrate. Indices are on the axes of each space group's standard setting. Each crystal was relaxed beforehand in r²SCAN+rVV10 in VASP. The learned potential PET-MAD ranked its faces and endings, and with D3 chose the arrangement, and but for magnetic metals and some other magnets set the film's thinning and inner displacements and each slab's far face, which DFT holds as they are. r²SCAN+rVV10 in our DFT code (PAW, 480 eV, dipole correction) relaxed up to 6 Å on each side of the interface, and the same atoms of each slab alone, for up to three pairs of endings. The values are those of the pair with the highest work of separation less the cost of its two cuts, which is the potential's less what the bare slabs gain in DFT. Band edges are those of the unstrained bulk crystals in HSE06, plus any spin–orbit shift from r²SCAN in VASP, lined up by the atoms' potentials in each slab's middle, and followed to the interface along any field there.", "check_against_measurements": {"summary": "The valence offsets were compared with published measurements on 103 pairs, whatever face was measured, and the conduction offsets on 40, many of them derived from measured gaps. They were 0.91 and 0.93 eV off (root mean square). Half of the valence offsets were within 0.38 eV, but 19 missed by over 1 eV, and the worst by 3.9 eV. Sorted afterwards, those with a face that is said to be made neutral by a partly filled plane, or with a warning of a field, did no better than predicting no change, and those with a gap of over 6 eV were about 1.2 eV off. The work and the dipole are unchecked. About a fifth of the library was added after this comparison: most of its magnets, ordered alloys and semimetals, every crystal of over 24 atoms, and those with Pr, Nd or a noble gas.", "properties": {"valence offset": {"bar": "missed, with a mean error in a change of 0.92 eV, against a bar of 0.35 and 1.76 for predicting no change", "least_change_taken_as_resolved": "0.95 eV"}, "conduction offset": {"bar": "missed, with a mean error in a change of 0.70 eV, against a bar of 0.35 and 1.42 for predicting no change", "least_change_taken_as_resolved": "0.95 eV"}}}, "known_limit": "Our DFT code often warns that a k-mesh, which is shifted off Γ, lacks the crystal's symmetry. For 107 bulk crystals with that warning, the HSE06 gaps were within 0.1 eV of VASP's. Its effect on the slabs is untested.", "warnings": ["Nothing tests how far the two crystals would react in time, or whether this interface could be grown. Other faces, endings or oxygen contents can give very different values."], "caution": "Some of these results are doubtful; see the notes after them.", "substrate": {"formula": "SnO", "space_group": "P4/nmm", "lattice_lengths_A": [3.797, 3.797, 4.771], "face": "(001)", "cells_in_the_ending": 1, "outer_planes_before_relaxing": "Sn, O₂ at 1.2 Å, Sn at 2.3 Å", "on_the_relaxed_bare_face": "each element's outermost atom lies at a depth of 0.0 Å for Sn and 1.2 Å for O", "hse06_gap_eV": 0.24, "r2scan_rvv10_gap_without_spin_orbit_coupling_eV": -0.01, "spin_orbit_coupling_included": true, "bare_ionisation_energy_eV": 4.36, "bare_electron_affinity_eV": 4.12}, "film": {"formula": "TiCoSb", "space_group": "F-43m", "lattice_lengths_A": [5.84, 5.84, 5.84], "face": "(100)", "cells_in_the_ending": 2, "outer_planes_before_relaxing": "Co, Ti₂Sb₂ at 1.5 Å, Co₂ at 2.9 Å", "on_the_relaxed_bare_face": "each element's outermost atom lies at a depth of 0.0 Å for Co, 0.9 Å for Sb and 1.1 Å for Ti", "note": "The lattice lengths are the unstrained crystal's, and the bare levels the strained film's.", "hse06_gap_eV": 1.4, "r2scan_rvv10_gap_without_spin_orbit_coupling_eV": 1.21, "spin_orbit_coupling_included": true, "bare_ionisation_energy_eV": 4.74, "bare_electron_affinity_eV": 3.34}, "fit": "4 cells of TiCoSb(100) on 5 of SnO(001), with [01-1] along [120], in 72.1 Å² and 196 atoms; the film is strained by +2.8% and +2.8% in the plane and −1.2% along its normal", "values": {"valence_offset_eV": -0.4, "conduction_offset_eV": 0.76, "work_of_separation_J_per_m2": 1.13, "shortest_distance_across_A": 2.47, "interface_dipole_eV": -0.02, "alignment": "straddling (type I), with the lower conduction edge in SnO and the higher valence edge in SnO"}, "standard_errors": {}, "definitions": {"valence_offset_eV": "The film's valence edge less the substrate's.", "conduction_offset_eV": "The film's conduction edge less the substrate's.", "work_of_separation_J_per_m2": "The energy to part the interface into two relaxed slabs, with the film still strained.", "shortest_distance_across_A": "The shortest distance between an atom of the substrate and one of the film.", "interface_dipole_eV": "How far joining raises the film's levels against the substrate's, from where a common vacuum level puts them."}, "search": ["the learned potential PET-MAD, with D3's dispersion, relaxed 32 placings, and has a work of separation of 1.06 J/m² for this one", "SnO ends, before relaxing and in one cell of its face, in Sn, O₂ at 1.2 Å, Sn at 2.3 Å", "TiCoSb(100) is made neutral by a partly filled outer plane, and ends, before relaxing and in 2 cells of its face, in Co, Ti₂Sb₂ at 1.5 Å, Co₂ at 2.9 Å"], "other_endings": [], "bonding": "shortest distance across 2.47 Å (Co–Sn, the film's atom first); contacts within 1.17 times their covalent radii and 0.7 Å of both atoms' shortest: Co–Sn 5.5 per nm² at 2.47–2.64 Å, Ti–Sn 2.8 per nm² at 3.10–3.23 Å", "structure": {"cell_A": [[3.797, 7.594, 0.0], [-7.594, 3.797, 0.0], [0.0, 0.0, 60.48]], "symbols": "Sn O O Sn Sn O O Sn Sn O O Sn Sn O O Sn Sn O O Sn Sn O O Sn Sn O O Sn Sn O O Sn Sn O O Sn Sn O O Sn Sn O O Sn Sn O O Sn Sn O O Sn Sn O O Sn Sn O O Sn Sn O O Sn Sn O O Sn Sn O O Sn Sn O O Sn Sn O O Sn Sn O O Sn Sn O O Sn Sn O O Sn Sn O O Sn Sn O O Sn Co Ti Sb Ti Sb Co Co Ti Sb Ti Sb Co Co Ti Sb Ti Sb Co Co Ti Sb Ti Sb Co Co Ti Sb Ti Sb Co Co Ti Sb Ti Sb Co Co Ti Sb Ti Sb Co Co Ti Sb Ti Sb Co Co Ti Sb Ti Sb Co Co Ti Sb Ti Sb Co Co Ti Sb Ti Sb Co Co Ti Sb Ti Sb Co Co Ti Sb Ti Sb Co Co Ti Sb Ti Sb Co Co Ti Sb Ti Sb Co Co Ti Sb Ti Sb Co", "substrate_atoms": 100, "positions_from_the_learned_potential_A": [[-3.8, 5.7, 7.23], [-3.8, 3.8, 8.39], [-1.9, 5.7, 8.39], [-1.9, 3.8, 9.55], [-3.8, 5.7, 12.14], [-3.8, 3.8, 13.29], [-1.9, 5.7, 13.29], [-1.9, 3.8, 14.44], [-3.8, 5.7, 16.91], [-3.8, 3.8, 18.06], [-1.9, 5.7, 18.06], [-1.9, 3.8, 19.21], [-3.8, 5.7, 21.68], [-3.8, 3.8, 22.83], [-1.9, 5.7, 22.83], [-1.9, 3.8, 23.98], [-3.63, 5.84, 26.62], [-3.76, 3.93, 27.62], [-1.81, 5.73, 27.98], [-2.08, 3.83, 29.09], [-3.8, 9.5, 7.23], [-3.8, 7.6, 8.39], [-1.9, 9.5, 8.39], [-1.9, 7.6, 9.55], [-3.8, 9.49, 12.14], [-3.8, 7.59, 13.29], [-1.9, 9.49, 13.29], [-1.9, 7.59, 14.44], [-3.8, 9.49, 16.91], [-3.8, 7.59, 18.06], [-1.9, 9.49, 18.06], [-1.9, 7.59, 19.21], [-3.8, 9.49, 21.68], [-3.8, 7.59, 22.83], [-1.9, 9.49, 22.83], [-1.9, 7.59, 23.98], [-3.76, 9.41, 26.86], [-3.63, 7.6, 28.1], [-1.77, 9.61, 27.99], [-1.63, 7.61, 29.03], [-0.0, 1.9, 7.23], [-0.01, 0.0, 8.39], [-5.7, 5.7, 8.39], [-5.7, 3.8, 9.55], [-0.0, 1.9, 12.14], [0.0, 0.0, 13.29], [-5.7, 5.7, 13.29], [-5.7, 3.8, 14.44], [-0.0, 1.9, 16.91], [0.0, 0.0, 18.06], [-5.7, 5.7, 18.06], [-5.7, 3.8, 19.21], [-0.0, 1.9, 21.68], [0.0, 0.0, 22.83], [-5.7, 5.7, 22.83], [-5.7, 3.8, 23.98], [-0.19, 1.9, 26.68], [3.73, 7.59, 27.96], [-5.71, 5.79, 27.41], [-5.58, 4.02, 28.78], [-0.0, 5.7, 7.23], [-0.01, 3.8, 8.39], [1.89, 5.7, 8.39], [1.89, 3.8, 9.55], [-0.0, 5.7, 12.14], [-0.0, 3.8, 13.29], [1.9, 5.7, 13.29], [1.9, 3.8, 14.44], [-0.0, 5.7, 16.91], [-0.0, 3.8, 18.06], [1.9, 5.7, 18.06], [1.9, 3.8, 19.21], [-0.0, 5.7, 21.68], [-0.0, 3.8, 22.83], [1.9, 5.7, 22.83], [1.9, 3.8, 23.98], [-0.03, 5.53, 26.7], [-0.15, 3.65, 28.0], [1.86, 5.45, 27.93], [-5.78, 7.33, 28.94], [-3.8, 1.9, 7.23], [-0.01, 7.6, 8.39], [-1.9, 1.9, 8.39], [1.89, 7.6, 9.55], [-0.0, 9.49, 12.14], [-0.0, 7.59, 13.29], [-1.9, 1.9, 13.29], [1.9, 7.59, 14.44], [-0.0, 9.49, 16.91], [-0.0, 7.59, 18.06], [-1.9, 1.9, 18.06], [1.9, 7.59, 19.21], [-0.0, 9.49, 21.68], [-0.0, 7.59, 22.83], [-1.9, 1.9, 22.83], [1.9, 7.59, 23.98], [-3.78, 1.92, 26.61], [0.04, 7.52, 27.55], [-2.06, 1.86, 27.99], [1.77, 7.49, 28.92], [-1.56, 3.59, 53.25], [-0.7, 5.31, 52.04], [-3.63, 4.63, 52.28], [-4.31, 7.58, 52.04], [0.52, 2.56, 52.27], [-2.5, 6.44, 50.71], [-4.41, 2.65, 50.71], [0.34, 2.64, 49.32], [-4.4, 7.39, 49.25], [-3.46, 4.54, 49.32], [-0.61, 5.49, 49.25], [-1.56, 3.59, 47.85], [-5.36, 5.49, 47.85], [-0.61, 5.49, 46.41], [-3.46, 4.54, 46.41], [-4.41, 7.39, 46.41], [0.34, 2.64, 46.41], [-2.51, 6.44, 44.96], [-4.41, 2.64, 44.96], [0.34, 2.64, 43.52], [-4.41, 7.39, 43.52], [-3.46, 4.54, 43.52], [-0.61, 5.49, 43.52], [-1.56, 3.59, 42.08], [-5.36, 5.49, 42.08], [-6.31, 3.59, 40.64], [-3.46, 4.54, 40.64], [-4.41, 7.39, 40.64], [0.34, 2.64, 40.64], [-2.51, 6.44, 39.19], [-4.41, 2.64, 39.19], [0.34, 2.64, 37.75], [-4.41, 7.39, 37.75], [-3.46, 4.54, 37.75], [-6.31, 3.59, 37.75], [-1.56, 3.59, 36.31], [-5.36, 5.49, 36.31], [-6.31, 3.6, 34.88], [-3.47, 4.54, 34.87], [-2.52, 1.7, 34.88], [0.34, 2.65, 34.89], [-2.49, 6.41, 33.45], [-4.45, 2.67, 33.45], [0.39, 2.65, 32.07], [-4.33, 7.46, 31.97], [-3.49, 4.55, 31.98], [-6.4, 3.55, 31.97], [-5.45, 5.57, 30.73], [-3.46, 9.28, 53.25], [-6.39, 3.41, 52.04], [2.07, 6.53, 52.28], [-2.41, 1.88, 52.04], [-1.38, 8.26, 52.27], [-0.61, 0.75, 50.71], [1.29, 4.54, 50.71], [-1.56, 8.34, 49.32], [-2.51, 1.7, 49.25], [2.24, 6.44, 49.32], [-6.31, 3.59, 49.25], [-3.46, 9.29, 47.85], [0.34, 7.39, 47.85], [-6.31, 3.59, 46.41], [2.24, 6.44, 46.41], [-2.51, 1.69, 46.41], [-1.56, 8.34, 46.41], [-0.61, 0.74, 44.96], [1.29, 4.54, 44.96], [-1.56, 8.34, 43.52], [-2.51, 1.69, 43.52], [2.24, 6.44, 43.52], [-6.31, 3.59, 43.52], [-3.46, 9.29, 42.08], [0.34, 7.39, 42.08], [-0.61, 5.49, 40.64], [2.24, 6.44, 40.64], [-2.51, 1.69, 40.64], [-1.56, 8.34, 40.64], [-0.61, 0.74, 39.19], [1.29, 4.54, 39.19], [-1.56, 8.34, 37.75], [-2.51, 1.69, 37.75], [2.24, 6.44, 37.75], [-0.61, 5.49, 37.75], [-3.46, 9.29, 36.31], [0.34, 7.39, 36.31], [-0.61, 5.49, 34.86], [2.23, 6.44, 34.89], [-4.4, 7.38, 34.88], [-1.56, 8.34, 34.89], [-0.64, 0.76, 33.46], [1.31, 4.54, 33.45], [-1.56, 8.32, 32.07], [-2.51, 1.8, 31.97], [2.15, 6.52, 32.06], [-0.62, 5.39, 31.93], [0.24, 7.44, 30.84]], "relaxed_positions_A": [[-3.8, 5.7, 7.23], [-3.8, 3.8, 8.39], [-1.9, 5.7, 8.39], [-1.9, 3.8, 9.55], [-3.8, 5.7, 12.14], [-3.8, 3.8, 13.29], [-1.9, 5.7, 13.29], [-1.9, 3.8, 14.44], [-3.8, 5.7, 16.91], [-3.8, 3.8, 18.06], [-1.9, 5.7, 18.06], [-1.9, 3.8, 19.21], [-3.8, 5.7, 21.68], [-3.8, 3.8, 22.83], [-1.9, 5.7, 22.83], [-1.9, 3.8, 23.98], [-3.64, 5.85, 26.55], [-3.72, 3.91, 27.51], [-1.82, 5.75, 27.87], [-2.07, 3.85, 29.0], [-3.8, 9.5, 7.23], [-3.8, 7.6, 8.39], [-1.9, 9.5, 8.39], [-1.9, 7.6, 9.55], [-3.8, 9.49, 12.14], [-3.8, 7.59, 13.29], [-1.9, 9.49, 13.29], [-1.9, 7.59, 14.44], [-3.8, 9.49, 16.91], [-3.8, 7.59, 18.06], [-1.9, 9.49, 18.06], [-1.9, 7.59, 19.21], [-3.8, 9.49, 21.68], [-3.8, 7.59, 22.83], [-1.9, 9.49, 22.83], [-1.9, 7.59, 23.98], [-3.76, 9.42, 26.8], [-3.62, 7.62, 28.0], [-1.76, 9.61, 27.89], [-1.65, 7.61, 28.98], [-0.0, 1.9, 7.23], [-0.01, 0.0, 8.39], [-5.7, 5.7, 8.39], [-5.7, 3.8, 9.55], [0.0, 1.9, 12.14], [0.0, 0.0, 13.29], [-5.7, 5.7, 13.29], [-5.7, 3.8, 14.44], [0.0, 1.9, 16.91], [0.0, 0.0, 18.06], [-5.7, 5.7, 18.06], [-5.7, 3.8, 19.21], [0.0, 1.9, 21.68], [0.0, 0.0, 22.83], [-5.7, 5.7, 22.83], [-5.7, 3.8, 23.98], [-0.18, 1.87, 26.63], [3.73, 7.57, 27.89], [-5.7, 5.77, 27.38], [-5.53, 4.01, 28.76], [-0.0, 5.7, 7.23], [-0.01, 3.8, 8.39], [1.89, 5.7, 8.39], [1.89, 3.8, 9.55], [0.0, 5.7, 12.14], [0.0, 3.8, 13.29], [1.9, 5.7, 13.29], [1.9, 3.8, 14.44], [0.0, 5.7, 16.91], [0.0, 3.8, 18.06], [1.9, 5.7, 18.06], [1.9, 3.8, 19.21], [0.0, 5.7, 21.68], [0.0, 3.8, 22.83], [1.9, 5.7, 22.83], [1.9, 3.8, 23.98], [-0.01, 5.55, 26.64], [-0.16, 3.68, 27.86], [1.87, 5.44, 27.87], [-5.79, 7.32, 28.91], [-3.8, 1.9, 7.23], [-0.01, 7.6, 8.39], [-1.9, 1.9, 8.39], [1.89, 7.6, 9.55], [0.0, 9.49, 12.14], [0.0, 7.59, 13.29], [-1.9, 1.9, 13.29], [1.9, 7.59, 14.44], [0.0, 9.49, 16.91], [0.0, 7.59, 18.06], [-1.9, 1.9, 18.06], [1.9, 7.59, 19.21], [0.0, 9.49, 21.68], [0.0, 7.59, 22.83], [-1.9, 1.9, 22.83], [1.9, 7.59, 23.98], [-3.75, 1.91, 26.56], [0.06, 7.52, 27.58], [-2.03, 1.85, 27.92], [1.81, 7.49, 28.92], [-1.6, 3.59, 53.2], [-0.73, 5.32, 51.99], [-3.66, 4.64, 52.23], [-4.35, 7.58, 52.0], [0.48, 2.57, 52.23], [-2.54, 6.45, 50.66], [-4.44, 2.65, 50.66], [0.31, 2.65, 49.28], [-4.44, 7.4, 49.21], [-3.49, 4.55, 49.28], [-0.64, 5.49, 49.21], [-1.59, 3.6, 47.81], [-5.39, 5.5, 47.81], [-0.65, 5.5, 46.36], [-3.49, 4.55, 46.36], [-4.44, 7.4, 46.36], [0.3, 2.65, 46.36], [-2.54, 6.45, 44.92], [-4.44, 2.65, 44.92], [0.3, 2.65, 43.48], [-4.44, 7.4, 43.48], [-3.49, 4.55, 43.48], [-0.65, 5.5, 43.48], [-1.59, 3.6, 42.04], [-5.39, 5.5, 42.04], [-6.34, 3.6, 40.59], [-3.49, 4.55, 40.59], [-4.44, 7.4, 40.59], [0.3, 2.65, 40.59], [-2.54, 6.45, 39.15], [-4.44, 2.65, 39.15], [0.3, 2.65, 37.71], [-4.44, 7.4, 37.71], [-3.49, 4.55, 37.71], [-6.34, 3.6, 37.71], [-1.59, 3.6, 36.27], [-5.39, 5.5, 36.27], [-6.34, 3.61, 34.83], [-3.5, 4.54, 34.8], [-2.56, 1.7, 34.83], [0.3, 2.66, 34.86], [-2.52, 6.42, 33.39], [-4.48, 2.65, 33.4], [0.37, 2.63, 32.05], [-4.35, 7.45, 31.92], [-3.47, 4.54, 31.83], [-6.43, 3.55, 31.94], [-5.48, 5.56, 30.69], [-3.49, 9.29, 53.2], [-6.43, 3.42, 51.99], [2.03, 6.54, 52.23], [-2.45, 1.89, 52.0], [-1.42, 8.26, 52.23], [-0.64, 0.75, 50.66], [1.26, 4.55, 50.66], [-1.59, 8.35, 49.28], [-2.54, 1.7, 49.21], [2.2, 6.45, 49.28], [-6.34, 3.6, 49.21], [-3.49, 9.3, 47.81], [0.3, 7.4, 47.81], [-6.34, 3.6, 46.36], [2.2, 6.45, 46.36], [-2.54, 1.7, 46.36], [-1.59, 8.35, 46.36], [-0.65, 0.75, 44.92], [1.25, 4.55, 44.92], [-1.59, 8.35, 43.48], [-2.54, 1.7, 43.48], [2.2, 6.45, 43.48], [-6.34, 3.6, 43.48], [-3.49, 9.3, 42.04], [0.3, 7.4, 42.04], [-0.65, 5.5, 40.59], [2.2, 6.45, 40.59], [-2.54, 1.7, 40.59], [-1.59, 8.35, 40.59], [-0.65, 0.75, 39.15], [1.25, 4.55, 39.15], [-1.59, 8.35, 37.71], [-2.54, 1.7, 37.71], [2.2, 6.45, 37.71], [-0.65, 5.5, 37.71], [-3.49, 9.3, 36.27], [0.3, 7.4, 36.27], [-0.64, 5.5, 34.82], [2.21, 6.45, 34.85], [-4.43, 7.38, 34.82], [-1.6, 8.34, 34.84], [-0.67, 0.78, 33.42], [1.29, 4.54, 33.41], [-1.57, 8.32, 32.0], [-2.54, 1.81, 31.94], [2.12, 6.52, 31.99], [-0.65, 5.39, 31.91], [0.23, 7.43, 30.82]], "largest_force_eV_per_A": 0.039}, "notes_on_the_results": {"warnings": ["r²SCAN all but closes SnO's gap, so its edges are less sure.", "Alone, the slab of TiCoSb has states deep in its gap, as a face that isn't fully reconstructed does. Its bare levels, the dipole and the work may therefore be far from a real surface's, and so may the line-up where the crystals hardly bond.", "The joined cell has next to no gap in r²SCAN, so the offsets depend on how the states there are filled."]}, "run_times": ["structure search with the learned potential PET-MAD and D3 (196 atoms): 469 s on 16 vCPUs (AMD EPYC).", "r²SCAN+rVV10 potentials and edges of a bulk crystal in our DFT code, 2 runs (3 to 4 atoms): 7 to 10 s each on 16 vCPUs (Intel Xeon).", "HSE06 band edges of a bulk crystal in our DFT code, 2 runs (3 to 4 atoms): 8 to 9 s each on 16 vCPUs (AMD EPYC).", "r²SCAN+rVV10 relaxation of a slab in our DFT code, 3 runs (96 to 196 atoms): 66 to 956 s each on 16 vCPUs (AMD EPYC, Intel Xeon).", "r²SCAN+rVV10 single point of a slab in our DFT code (196 atoms): 615 s on 60 vCPUs (AMD EPYC).", "r²SCAN+rVV10 single point of a slab in our DFT code, 2 runs (96 to 100 atoms): 131 to 150 s each on 16 vCPUs (AMD EPYC)."]}